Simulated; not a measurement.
{"series": "Thermal ALD from [RhCl(PF3)2]2 and O3 and then H2", "what_changes": "the film or its face", "about": "These values are gathered from the members' own records, and the series may have further members that aren't given here. A pair of members is compared in the methods that have both. The methods disagree on it if two put it in opposite orders, each by more than any stated margin, and it's otherwise too close to tell if one is within that margin. Signs are counted likewise. A percentage is null where the mean size is within the margin. Agreement between methods doesn't show that they're right.", "quantities": [{"quantity": "the lowest temperature at which the film grows, limited or not, in K", "methods_and_checks": ["Our own mean-field simulations of thermal ALD on one face of the film, every 25 °C from 50 to 650 °C, with rate constants from plane-wave DFT: rev-vdW-DF2's structures and vibrations, and each functional's single points. Doses are 10 Pa of the precursor for 2 s and 100 Pa of each co-reactant for 10 s. optB88-vdW is close kin to rev-vdW-DF2, and RPBE has no dispersion, which can give a molecule a false barrier to landing. The model has only the film's own surface and buries free carbon only where a quantity says so, so it can miss the decomposition that ends a real window. It assumes that by-products never return, so that an uphill cycle can run, that a dose of Si or B limits itself, and that just one layer of a compound film can react in a cycle, and mixes freely. It also assumes that H and a co-reactant's own species don't crowd the precursor's, though in DFT's layers they do. Many windows rest on that, so a note gives rev-vdW-DF2's value with shared crowding where it differs. Each cycle has its own list of steps, whose choice can change a carbon-bearing precursor's growth hundreds of times, and decide whether there is any. A full layer can jam, since a step's products need their whole size in it, which can give a false lack of growth. Growth can be very sensitive to those sizes: making one residue 7% smaller cut one cycle's a hundredfold, and giving fragments that differ only in H their own sizes, in place of one, moved some onsets by over 200 K, in several functionals alike. Growth counts as the film's where it's near its composition, the precursor doesn't go on depositing with its residues, and no one foreign solid stays favoured, with over one atom a nm² of its foreign elements on the face, through all the doses (in unlimited growth, the precursor's) of the last cycle, or of most of the last ones where they swing. One usually is after some dose, so a real film may be impure. Growth doesn't count as self-limited where a longer dose of the precursor, or of a co-reactant with Al or Zn, was found to raise the deposit steeply, to several layers. All four functionals put every checked deposition from a halide, a carbonyl or RuO4 too far uphill, by about half of its enthalpy's mean size, so a lack of growth, or etching, may be false even where they agree. This model missed our pass mark against published processes (70% of each outcome right, and temperatures within 50 K, better than guessing their median and 75% in order). So did an earlier version, whose cases guided its changes. It ran at its own doses, on flat faces, and is fitted to no case, but wasn't built blind to any. Growth counted, self-limited or not, at any temperature that the paper tried, unless one foreign solid stayed favoured. The figures are rev-vdW-DF2's. Its new cases are too few for a pass. Of 6 processes that grew the metal, it grew it in 3, but all of those are just old cases with one more dose. In 6 that grew an oxide or a nitride, it grew no metal, but nothing else either. For 7 precursors, its temperatures of decomposition were a mean 219 K from the published ones (42% of the absolute temperature; +162 K with its sign), or 120 K (23%; +40 K) if their carbon can become graphite, against 85 K for guessing their median. Many of the published ones are only upper bounds, and one is disputed. On the old cases, which are no test of the changes, it grew the metal in 19 of the 24 that did (RPBE in 4, and rev-vdW-DF2 in 2 if every adsorbate crowds every other), and wrongly in 3 of the 11 that didn't. It was off by 78 K (16%; +58 K) in 18 lowest reported temperatures of growth, against 47 K for guessing, and by 267 K (50%; +255 K) in 8 of decomposition, or 126 K (24%; +37 K) with graphite, against 86 K. Temperatures outside 50 to 650 °C count as those ends, and without graphite 9 of the 15 precursors didn't decompose below 650 °C. Most of the processes that grew the metal burn the ligands of Ru, Rh or Ir, and none confirms the model's growth from a chloride, or of a silicide or an aluminide. The model also missed our pass mark on published processes for Co, Cu, Ni, Pt, W and four nitrides, with no silicide or aluminide among them. They were listed beforehand, but the model was then changed after runs on closely related cycles, and a few weren't calculated. In rev-vdW-DF2 it grew the metal in 13 of 15 that did (7 if every adsorbate crowds every other, and 4 in RPBE), though two of those were only a Cu precursor's own decomposition. The count stayed at 13 until more of nitrogen's steps were added, which made it 14, but that came after these results had been seen, so the gain is no test. It grew the metal in just 2 of 12 more that had been set aside as poorer tests. It grew a conducting nitride in 2 of 10 that did, and only from 450 °C. Of 28 that gave an oxide, another nitride or nothing, it wrongly grew the conductor in 11 (4 with that crowding), and nothing in 14. With O₂ or O₃ as the only co-reactant, all 12 processes of Co, Cu, Ni and W really gave oxides, but it gave the metal in 7. It was off by a mean 122 K (23% of the absolute temperature; +89 K with its sign) in 11 lowest reported temperatures of growth, most of all on the nitrides, against 79 K for guessing their median. In 11 temperatures of decomposition, many only bounds and none on Cu or Ni, it was off by 264 K (51%; +264 K), or 135 K (26%; +84 K) with graphite, against 66 K. Those figures count as 650 °C the 2 that didn't grow below that, and the 7 that didn't decompose (1 with graphite)."], "members": [{"member": "Rh(100)", "note": "Perhaps lower in rev-vdW-DF2, r²SCAN+rVV10, optB88-vdW and RPBE. At 225 °C rev-vdW-DF2 favours solid RhO2 after O3, by 0.50 eV an atom. The model keeps such atoms on top, for another dose to remove, so a real film may be less pure, or that solid. That rate is an upper bound, and the pressure can be several powers of ten off, so any etching, onset or end of growth there is unsure. Near or below the simulated amounts of O*, DFT's layers rebuild the face or react, so their saturation is unsure, and a real face may go on reacting.", "rev-vdW-DF2": 323.0, "r²SCAN+rVV10": 323.0, "optB88-vdW": 323.0, "RPBE": 323.0}, {"member": "Rh(111)", "note": "With shared crowding, 473 K. At 250 °C rev-vdW-DF2 favours solid RhO2 after O3, by 1.26 eV an atom. The model keeps such atoms on top, for another dose to remove, so a real film may be less pure, or that solid. RhCl3 (which is assumed to be as volatile as RhI3) leaves as fast as its vapour pressure in the model allows at 550 to 625 °C in r²SCAN+rVV10; 525 °C in optB88-vdW. That rate is an upper bound, and the pressure can be several powers of ten off, so any etching, onset or end of growth there is unsure. At 50 to 125 °C in rev-vdW-DF2; 75 to 150 °C in r²SCAN+rVV10; 50 and 100 °C in optB88-vdW the cycles don't settle, but swing, and their mean is given. Such swings need the model's uniform layer, and may not be real.", "rev-vdW-DF2": 348.0, "r²SCAN+rVV10": 373.0, "optB88-vdW": 373.0, "RPBE": 348.0}, {"member": "Rh(211)", "note": "Perhaps lower in rev-vdW-DF2, r²SCAN+rVV10, optB88-vdW and RPBE. With shared crowding, 423 K. At 200 °C rev-vdW-DF2 favours solid Rh2P after [RhCl(PF3)2]2, by 0.34 eV an atom; and RhO2 after O3, by 1.16 eV an atom. The model keeps such atoms on top, for another dose to remove, so a real film may be less pure, or that solid. In the model all sites are alike, and each fragment and top has the best place that was found, so on this face every site can act as the step's edge, and the terraces have no paths of their own. That rate is an upper bound, and the pressure can be several powers of ten off, so any etching, onset or end of growth there is unsure. At 50 to 75 °C in r²SCAN+rVV10; 50 °C in optB88-vdW the face grows under a layer of RhCl3*, whose volatility is assumed and whose size is rough, so that growth may be false.", "rev-vdW-DF2": 323.0, "r²SCAN+rVV10": 323.0, "optB88-vdW": 323.0, "RPBE": 323.0}], "agreement": {"margin": 25.0, "all methods but RPBE": {"on_each_member's_sign": {"agree": 3, "disagree": 0}, "on_each_pair's_order": {"agree": 0, "disagree": 0, "too_close_to_tell": 3}}, "all methods": {"on_each_member's_sign": {"agree": 3, "disagree": 0}, "on_each_pair's_order": {"agree": 0, "disagree": 0, "too_close_to_tell": 3}}, "r²SCAN+rVV10 against rev-vdW-DF2": {"on_each_member's_sign": {"agree": 3, "disagree": 0}, "on_each_pair's_order": {"agree": 0, "disagree": 0, "too_close_to_tell": 3}, "mean_difference": 8.33, "mean_absolute_difference_as_percent_of_the_mean_size": 2.5, "mean_absolute_difference_in_changes_between_members_as_percent_of_their_mean_size": null}, "optB88-vdW against rev-vdW-DF2": {"on_each_member's_sign": {"agree": 3, "disagree": 0}, "on_each_pair's_order": {"agree": 0, "disagree": 0, "too_close_to_tell": 3}, "mean_difference": 8.33, "mean_absolute_difference_as_percent_of_the_mean_size": 2.5, "mean_absolute_difference_in_changes_between_members_as_percent_of_their_mean_size": null}, "RPBE against rev-vdW-DF2": {"on_each_member's_sign": {"agree": 3, "disagree": 0}, "on_each_pair's_order": {"agree": 0, "disagree": 0, "too_close_to_tell": 3}, "mean_difference": 0.0, "mean_absolute_difference_as_percent_of_the_mean_size": 0.0, "mean_absolute_difference_in_changes_between_members_as_percent_of_their_mean_size": null}}}, {"quantity": "the lowest temperature at which the precursor by itself goes on depositing its metal, or a carbide, nitride, oxide or phosphide of it, in K", "methods_and_checks": ["Our own mean-field simulations of thermal ALD on one face of the film, every 25 °C from 50 to 650 °C, with rate constants from plane-wave DFT: rev-vdW-DF2's structures and vibrations, and each functional's single points. Doses are 10 Pa of the precursor for 2 s and 100 Pa of each co-reactant for 10 s. optB88-vdW is close kin to rev-vdW-DF2, and RPBE has no dispersion, which can give a molecule a false barrier to landing. The model has only the film's own surface and buries free carbon only where a quantity says so, so it can miss the decomposition that ends a real window. It assumes that by-products never return, so that an uphill cycle can run, that a dose of Si or B limits itself, and that just one layer of a compound film can react in a cycle, and mixes freely. It also assumes that H and a co-reactant's own species don't crowd the precursor's, though in DFT's layers they do. Many windows rest on that, so a note gives rev-vdW-DF2's value with shared crowding where it differs. Each cycle has its own list of steps, whose choice can change a carbon-bearing precursor's growth hundreds of times, and decide whether there is any. A full layer can jam, since a step's products need their whole size in it, which can give a false lack of growth. Growth can be very sensitive to those sizes: making one residue 7% smaller cut one cycle's a hundredfold, and giving fragments that differ only in H their own sizes, in place of one, moved some onsets by over 200 K, in several functionals alike. Growth counts as the film's where it's near its composition, the precursor doesn't go on depositing with its residues, and no one foreign solid stays favoured, with over one atom a nm² of its foreign elements on the face, through all the doses (in unlimited growth, the precursor's) of the last cycle, or of most of the last ones where they swing. One usually is after some dose, so a real film may be impure. Growth doesn't count as self-limited where a longer dose of the precursor, or of a co-reactant with Al or Zn, was found to raise the deposit steeply, to several layers. All four functionals put every checked deposition from a halide, a carbonyl or RuO4 too far uphill, by about half of its enthalpy's mean size, so a lack of growth, or etching, may be false even where they agree. This model missed our pass mark against published processes (70% of each outcome right, and temperatures within 50 K, better than guessing their median and 75% in order). So did an earlier version, whose cases guided its changes. It ran at its own doses, on flat faces, and is fitted to no case, but wasn't built blind to any. Growth counted, self-limited or not, at any temperature that the paper tried, unless one foreign solid stayed favoured. The figures are rev-vdW-DF2's. Its new cases are too few for a pass. Of 6 processes that grew the metal, it grew it in 3, but all of those are just old cases with one more dose. In 6 that grew an oxide or a nitride, it grew no metal, but nothing else either. For 7 precursors, its temperatures of decomposition were a mean 219 K from the published ones (42% of the absolute temperature; +162 K with its sign), or 120 K (23%; +40 K) if their carbon can become graphite, against 85 K for guessing their median. Many of the published ones are only upper bounds, and one is disputed. On the old cases, which are no test of the changes, it grew the metal in 19 of the 24 that did (RPBE in 4, and rev-vdW-DF2 in 2 if every adsorbate crowds every other), and wrongly in 3 of the 11 that didn't. It was off by 78 K (16%; +58 K) in 18 lowest reported temperatures of growth, against 47 K for guessing, and by 267 K (50%; +255 K) in 8 of decomposition, or 126 K (24%; +37 K) with graphite, against 86 K. Temperatures outside 50 to 650 °C count as those ends, and without graphite 9 of the 15 precursors didn't decompose below 650 °C. Most of the processes that grew the metal burn the ligands of Ru, Rh or Ir, and none confirms the model's growth from a chloride, or of a silicide or an aluminide. The model also missed our pass mark on published processes for Co, Cu, Ni, Pt, W and four nitrides, with no silicide or aluminide among them. They were listed beforehand, but the model was then changed after runs on closely related cycles, and a few weren't calculated. In rev-vdW-DF2 it grew the metal in 13 of 15 that did (7 if every adsorbate crowds every other, and 4 in RPBE), though two of those were only a Cu precursor's own decomposition. The count stayed at 13 until more of nitrogen's steps were added, which made it 14, but that came after these results had been seen, so the gain is no test. It grew the metal in just 2 of 12 more that had been set aside as poorer tests. It grew a conducting nitride in 2 of 10 that did, and only from 450 °C. Of 28 that gave an oxide, another nitride or nothing, it wrongly grew the conductor in 11 (4 with that crowding), and nothing in 14. With O₂ or O₃ as the only co-reactant, all 12 processes of Co, Cu, Ni and W really gave oxides, but it gave the metal in 7. It was off by a mean 122 K (23% of the absolute temperature; +89 K with its sign) in 11 lowest reported temperatures of growth, most of all on the nitrides, against 79 K for guessing their median. In 11 temperatures of decomposition, many only bounds and none on Cu or Ni, it was off by 264 K (51%; +264 K), or 135 K (26%; +84 K) with graphite, against 66 K. Those figures count as 650 °C the 2 that didn't grow below that, and the 7 that didn't decompose (1 with graphite)."], "members": [{"member": "Rh(100)", "rev-vdW-DF2": 623.0, "r²SCAN+rVV10": 698.0, "optB88-vdW": 648.0, "RPBE": 598.0}, {"member": "Rh(111)", "note": "RhCl3 (which is assumed to be as volatile as RhI3) leaves as fast as its vapour pressure in the model allows at 550 to 625 °C in r²SCAN+rVV10; 525 °C in optB88-vdW. That rate is an upper bound, and the pressure can be several powers of ten off, so any etching, onset or end of growth there is unsure.", "rev-vdW-DF2": 648.0, "r²SCAN+rVV10": 698.0, "optB88-vdW": 623.0, "RPBE": 548.0}, {"member": "Rh(211)", "note": "In the model all sites are alike, and each fragment and top has the best place that was found, so on this face every site can act as the step's edge, and the terraces have no paths of their own. RhCl3 (which is assumed to be as volatile as RhI3) leaves as fast as its vapour pressure in the model allows at 550 to 625 °C in r²SCAN+rVV10; 525 to 550 °C in optB88-vdW. That rate is an upper bound, and the pressure can be several powers of ten off, so any etching, onset or end of growth there is unsure.", "rev-vdW-DF2": 573.0, "r²SCAN+rVV10": 648.0, "optB88-vdW": 573.0, "RPBE": 523.0}], "agreement": {"margin": 25.0, "all methods but RPBE": {"on_each_member's_sign": {"agree": 3, "disagree": 0}, "on_each_pair's_order": {"agree": 2, "disagree": 0, "too_close_to_tell": 1}}, "all methods": {"on_each_member's_sign": {"agree": 3, "disagree": 0}, "on_each_pair's_order": {"agree": 1, "disagree": 0, "too_close_to_tell": 2}}, "r²SCAN+rVV10 against rev-vdW-DF2": {"on_each_member's_sign": {"agree": 3, "disagree": 0}, "on_each_pair's_order": {"agree": 2, "disagree": 0, "too_close_to_tell": 1}, "mean_difference": 66.7, "mean_absolute_difference_as_percent_of_the_mean_size": 10.8, "mean_absolute_difference_in_changes_between_members_as_percent_of_their_mean_size": 33.3}, "optB88-vdW against rev-vdW-DF2": {"on_each_member's_sign": {"agree": 3, "disagree": 0}, "on_each_pair's_order": {"agree": 2, "disagree": 0, "too_close_to_tell": 1}, "mean_difference": 0.0, "mean_absolute_difference_as_percent_of_the_mean_size": 2.7, "mean_absolute_difference_in_changes_between_members_as_percent_of_their_mean_size": 66.7}, "RPBE against rev-vdW-DF2": {"on_each_member's_sign": {"agree": 3, "disagree": 0}, "on_each_pair's_order": {"agree": 1, "disagree": 0, "too_close_to_tell": 2}, "mean_difference": -58.3, "mean_absolute_difference_as_percent_of_the_mean_size": 9.5, "mean_absolute_difference_in_changes_between_members_as_percent_of_their_mean_size": 100.0}}}, {"quantity": "the width of the film's window of self-limited growth up to 400 °C, in K (25 for each temperature in it)", "methods_and_checks": ["Our own mean-field simulations of thermal ALD on one face of the film, every 25 °C from 50 to 650 °C, with rate constants from plane-wave DFT: rev-vdW-DF2's structures and vibrations, and each functional's single points. Doses are 10 Pa of the precursor for 2 s and 100 Pa of each co-reactant for 10 s. optB88-vdW is close kin to rev-vdW-DF2, and RPBE has no dispersion, which can give a molecule a false barrier to landing. The model has only the film's own surface and buries free carbon only where a quantity says so, so it can miss the decomposition that ends a real window. It assumes that by-products never return, so that an uphill cycle can run, that a dose of Si or B limits itself, and that just one layer of a compound film can react in a cycle, and mixes freely. It also assumes that H and a co-reactant's own species don't crowd the precursor's, though in DFT's layers they do. Many windows rest on that, so a note gives rev-vdW-DF2's value with shared crowding where it differs. Each cycle has its own list of steps, whose choice can change a carbon-bearing precursor's growth hundreds of times, and decide whether there is any. A full layer can jam, since a step's products need their whole size in it, which can give a false lack of growth. Growth can be very sensitive to those sizes: making one residue 7% smaller cut one cycle's a hundredfold, and giving fragments that differ only in H their own sizes, in place of one, moved some onsets by over 200 K, in several functionals alike. Growth counts as the film's where it's near its composition, the precursor doesn't go on depositing with its residues, and no one foreign solid stays favoured, with over one atom a nm² of its foreign elements on the face, through all the doses (in unlimited growth, the precursor's) of the last cycle, or of most of the last ones where they swing. One usually is after some dose, so a real film may be impure. Growth doesn't count as self-limited where a longer dose of the precursor, or of a co-reactant with Al or Zn, was found to raise the deposit steeply, to several layers. All four functionals put every checked deposition from a halide, a carbonyl or RuO4 too far uphill, by about half of its enthalpy's mean size, so a lack of growth, or etching, may be false even where they agree. This model missed our pass mark against published processes (70% of each outcome right, and temperatures within 50 K, better than guessing their median and 75% in order). So did an earlier version, whose cases guided its changes. It ran at its own doses, on flat faces, and is fitted to no case, but wasn't built blind to any. Growth counted, self-limited or not, at any temperature that the paper tried, unless one foreign solid stayed favoured. The figures are rev-vdW-DF2's. Its new cases are too few for a pass. Of 6 processes that grew the metal, it grew it in 3, but all of those are just old cases with one more dose. In 6 that grew an oxide or a nitride, it grew no metal, but nothing else either. For 7 precursors, its temperatures of decomposition were a mean 219 K from the published ones (42% of the absolute temperature; +162 K with its sign), or 120 K (23%; +40 K) if their carbon can become graphite, against 85 K for guessing their median. Many of the published ones are only upper bounds, and one is disputed. On the old cases, which are no test of the changes, it grew the metal in 19 of the 24 that did (RPBE in 4, and rev-vdW-DF2 in 2 if every adsorbate crowds every other), and wrongly in 3 of the 11 that didn't. It was off by 78 K (16%; +58 K) in 18 lowest reported temperatures of growth, against 47 K for guessing, and by 267 K (50%; +255 K) in 8 of decomposition, or 126 K (24%; +37 K) with graphite, against 86 K. Temperatures outside 50 to 650 °C count as those ends, and without graphite 9 of the 15 precursors didn't decompose below 650 °C. Most of the processes that grew the metal burn the ligands of Ru, Rh or Ir, and none confirms the model's growth from a chloride, or of a silicide or an aluminide. The model also missed our pass mark on published processes for Co, Cu, Ni, Pt, W and four nitrides, with no silicide or aluminide among them. They were listed beforehand, but the model was then changed after runs on closely related cycles, and a few weren't calculated. In rev-vdW-DF2 it grew the metal in 13 of 15 that did (7 if every adsorbate crowds every other, and 4 in RPBE), though two of those were only a Cu precursor's own decomposition. The count stayed at 13 until more of nitrogen's steps were added, which made it 14, but that came after these results had been seen, so the gain is no test. It grew the metal in just 2 of 12 more that had been set aside as poorer tests. It grew a conducting nitride in 2 of 10 that did, and only from 450 °C. Of 28 that gave an oxide, another nitride or nothing, it wrongly grew the conductor in 11 (4 with that crowding), and nothing in 14. With O₂ or O₃ as the only co-reactant, all 12 processes of Co, Cu, Ni and W really gave oxides, but it gave the metal in 7. It was off by a mean 122 K (23% of the absolute temperature; +89 K with its sign) in 11 lowest reported temperatures of growth, most of all on the nitrides, against 79 K for guessing their median. In 11 temperatures of decomposition, many only bounds and none on Cu or Ni, it was off by 264 K (51%; +264 K), or 135 K (26%; +84 K) with graphite, against 66 K. Those figures count as 650 °C the 2 that didn't grow below that, and the 7 that didn't decompose (1 with graphite)."], "members": [{"member": "Rh(100)", "note": "At 225 °C rev-vdW-DF2 favours solid RhO2 after O3, by 0.50 eV an atom. The model keeps such atoms on top, for another dose to remove, so a real film may be less pure, or that solid. That rate is an upper bound, and the pressure can be several powers of ten off, so any etching, onset or end of growth there is unsure. Near or below the simulated amounts of O*, DFT's layers rebuild the face or react, so their saturation is unsure, and a real face may go on reacting."}, {"member": "Rh(111)", "note": "With shared crowding, 225 K. At 250 °C rev-vdW-DF2 favours solid RhO2 after O3, by 1.26 eV an atom. The model keeps such atoms on top, for another dose to remove, so a real film may be less pure, or that solid. RhCl3 (which is assumed to be as volatile as RhI3) leaves as fast as its vapour pressure in the model allows at 550 to 625 °C in r²SCAN+rVV10; 525 °C in optB88-vdW. That rate is an upper bound, and the pressure can be several powers of ten off, so any etching, onset or end of growth there is unsure. At 50 to 125 °C in rev-vdW-DF2; 75 to 150 °C in r²SCAN+rVV10; 50 and 100 °C in optB88-vdW the cycles don't settle, but swing, and their mean is given. Such swings need the model's uniform layer, and may not be real."}, {"member": "Rh(211)", "note": "With shared crowding, 200 K. At 200 °C rev-vdW-DF2 favours solid Rh2P after [RhCl(PF3)2]2, by 0.34 eV an atom; and RhO2 after O3, by 1.16 eV an atom. The model keeps such atoms on top, for another dose to remove, so a real film may be less pure, or that solid. In the model all sites are alike, and each fragment and top has the best place that was found, so on this face every site can act as the step's edge, and the terraces have no paths of their own. That rate is an upper bound, and the pressure can be several powers of ten off, so any etching, onset or end of growth there is unsure. At 50 to 75 °C in r²SCAN+rVV10; 50 °C in optB88-vdW the face grows under a layer of RhCl3*, whose volatility is assumed and whose size is rough, so that growth may be false.", "RPBE": 250.0}]}]}